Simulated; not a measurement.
{"formula": "Sc4AsTe4", "space_group": "C2/m", "property": "Bader charges", "method": {"name": "r²SCAN+rVV10, with Bader's analysis of the density", "program": "our DFT code", "known_error": "In our tests on over 100 crystals, our DFT code's and VASP's mean charges of an element differed by 0.01 e in the median, and by about 0.3 e at most, in perchlorates, where our DFT code's match a calculation with all the electrons."}, "notes": ["Sites are numbered by element in the order of the structure's list, and are given only where an element's atoms differ by 0.05 e or more.", "A Bader charge is not an oxidation state: in a salt it's usually smaller, and in an alloy it also counts how the atoms share the space.", "Our own script averages the atoms' charges, and gives any maximum of the density on a bond between two like atoms of a non-metal or metalloid to those atoms.", "Electrons between the atoms, as in an electride, count as an atom's unless the density has a maximum there.", "The values leave out spin–orbit coupling."], "values": {"mean_charges_e": {"Sc": 1.65, "As": -1.83, "Te": -1.19}, "charges_of_unlike_sites_e": {"Te1": -1.24, "Te2": -1.14}, "mean_basin_volumes_Å3": {"Sc": 11.7, "As": 31.9, "Te": 39.1}}, "structure": {"cell": {"a": 13.505, "b": 4.038, "c": 9.969, "beta": 120.14}, "sites": [["Sc", "4i", 0.1919, 0, 0.2908], ["Sc", "4i", 0.4101, 0, 0.0918], ["As", "2a", 0, 0, 0], ["Te", "4i", 0.1945, 0, 0.7977], ["Te", "4i", 0.4009, 0, 0.5962]], "relaxed_in": "r²SCAN+rVV10", "starting_structure": "a guess, made by putting other elements into another crystal's structure, and relaxing or resizing it with learned potentials"}, "ground_state": {"method": "r²SCAN+rVV10", "program": "our DFT code", "energy_above_hull_meV_per_atom": 11, "magnetic_order": "none"}, "run_times": {"this_property": ["Our DFT code, r²SCAN+rVV10 single point with Bader charges (9 atoms, 400 k-points): 19 s on 16 vCPUs (AMD EPYC)."]}}